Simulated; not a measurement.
{"material": "P4₂/mnm MgF₂(110) on P4₂/m PdS(101)", "family": "junctions of semiconductors and insulators", "design": {"substrate": "PdS", "film": "MgF2", "fit": 1}, "method": "One abrupt interface between two stoichiometric slabs in vacuum, at 0 K, with the film strained to the substrate. Indices are on the axes of each space group's standard setting. Each crystal was relaxed beforehand in r²SCAN+rVV10 in VASP. The learned potential PET-MAD ranked its faces and endings, and with D3 chose the arrangement, and but for magnetic metals and some other magnets set the film's thinning and inner displacements and each slab's far face, which DFT holds as they are. r²SCAN+rVV10 in our DFT code (PAW, 480 eV, dipole correction) relaxed up to 6 Å on each side of the interface, and the same atoms of each slab alone, for up to three pairs of endings. The values are those of the pair with the highest work of separation less the cost of its two cuts, which is the potential's less what the bare slabs gain in DFT. Band edges are those of the unstrained bulk crystals in HSE06, plus any spin–orbit shift from r²SCAN in VASP, lined up by the atoms' potentials in each slab's middle, and followed to the interface along any field there.", "check_against_measurements": {"summary": "The valence offsets were compared with published measurements on 103 pairs, whatever face was measured, and the conduction offsets on 40, many of them derived from measured gaps. They were 0.91 and 0.93 eV off (root mean square). Half of the valence offsets were within 0.38 eV, but 19 missed by over 1 eV, and the worst by 3.9 eV. Sorted afterwards, those with a face that is said to be made neutral by a partly filled plane, or with a warning of a field, did no better than predicting no change, and those with a gap of over 6 eV were about 1.2 eV off. The work and the dipole are unchecked. About a fifth of the library was added after this comparison: most of its magnets, ordered alloys and semimetals, every crystal of over 24 atoms, and those with Pr, Nd or a noble gas.", "properties": {"valence offset": {"bar": "missed, with a mean error in a change of 0.92 eV, against a bar of 0.35 and 1.76 for predicting no change", "least_change_taken_as_resolved": "0.95 eV"}, "conduction offset": {"bar": "missed, with a mean error in a change of 0.70 eV, against a bar of 0.35 and 1.42 for predicting no change", "least_change_taken_as_resolved": "0.95 eV"}}}, "warnings": ["Nothing tests how far the two crystals would react in time, or whether this interface could be grown. Other faces, endings or oxygen contents can give very different values."], "caution": "Some of these results are doubtful; see the notes after them.", "substrate": {"formula": "PdS", "space_group": "P4_2/m", "lattice_lengths_A": [6.448, 6.448, 6.615], "face": "(101)", "cells_in_the_ending": 1, "outer_planes_before_relaxing": "PdS₂, Pd₂ at 1.0 Å, Pd₂S₂ at 2.1 Å, S₂ at 2.3 Å (the cut goes through a plane of Pd₂S₂, and leaves it partly filled, with PdS₂)", "on_the_relaxed_bare_face": "each element's outermost atom lies at a depth of 0.0 Å for S and 0.1 Å for Pd", "hse06_gap_eV": 0.88, "r2scan_rvv10_gap_without_spin_orbit_coupling_eV": 0.17, "spin_orbit_coupling_included": true, "bare_ionisation_energy_eV": 6.29, "bare_electron_affinity_eV": 5.41}, "film": {"formula": "MgF2", "space_group": "P4_2/mnm", "lattice_lengths_A": [4.586, 4.586, 3.027], "face": "(110)", "cells_in_the_ending": 1, "outer_planes_before_relaxing": "F, Mg₂F₂ at 1.3 Å, F at 2.6 Å", "on_the_relaxed_bare_face": "each element's outermost atom lies at a depth of 0.0 Å for F and 1.1 Å for Mg", "note": "The lattice lengths are the unstrained crystal's, and the bare levels the strained film's.", "hse06_gap_eV": 9.63, "r2scan_rvv10_gap_without_spin_orbit_coupling_eV": 8.14, "spin_orbit_coupling_included": false, "bare_ionisation_energy_eV": 11.28, "bare_electron_affinity_eV": 1.64}, "fit": "3 cells of MgF₂(110) on 1 of PdS(101), with [1-10] along [010], in 59.6 Å² and 188 atoms; the film is strained by +1.7% and −0.6% in the plane and −0.3% along its normal", "values": {"valence_offset_eV": -4.36, "conduction_offset_eV": 4.39, "work_of_separation_J_per_m2": 0.62, "shortest_distance_across_A": 2.26, "interface_dipole_eV": 0.63, "alignment": "straddling (type I), with the lower conduction edge in PdS and the higher valence edge in PdS"}, "standard_errors": {}, "definitions": {"valence_offset_eV": "The film's valence edge less the substrate's.", "conduction_offset_eV": "The film's conduction edge less the substrate's.", "work_of_separation_J_per_m2": "The energy to part the interface into two relaxed slabs, with the film still strained.", "shortest_distance_across_A": "The shortest distance between an atom of the substrate and one of the film.", "interface_dipole_eV": "How far joining raises the film's levels against the substrate's, from where a common vacuum level puts them."}, "search": ["the learned potential PET-MAD, with D3's dispersion, relaxed 32 placings of 2 pairs of endings, and has a work of separation of 0.69 J/m² for this one", "PdS ends, before relaxing and in one cell of its face, in PdS₂, Pd₂ at 1.0 Å, Pd₂S₂ at 2.1 Å, S₂ at 2.3 Å (the cut goes through a plane of Pd₂S₂, and leaves it partly filled, with PdS₂)", "MgF₂ ends, before relaxing and in one cell of its face, in F, Mg₂F₂ at 1.3 Å, F at 2.6 Å"], "other_endings": ["in the same DFT with PdS ending in PdS, S at 0.3 Å, Pd₂ at 1.3 Å, PdS₂ at 2.2 Å (the cut goes through a plane of Pd₂S₂, and leaves it partly filled, with PdS), which ranks 0.40 J/m² behind: valence offset −4.22 eV, conduction offset +4.53 eV, dipole +0.18 eV and work of separation 0.22 J/m², with a bare ionisation energy of 6.87 eV for PdS and F–S nearest across (its joined cell's furthest atom, of Pd, moved 1.12 Å)"], "bonding": "shortest distance across 2.26 Å (F–Pd, the film's atom first); contacts within 1.17 times their covalent radii and 0.7 Å of both atoms' shortest: F–Pd 3.4 per nm² at 2.26–2.28 Å, Mg–S 3.4 per nm² at 2.64–2.78 Å, Mg–Pd 1.7 per nm² at 2.96 Å", "structure": {"cell_A": [[6.448, 0.0, 0.0], [0.0, 9.238, 0.0], [0.0, 0.0, 56.0]], "symbols": "Pd S S Pd Pd S S Pd Pd S S Pd Pd S S Pd Pd S S Pd Pd S S Pd Pd S S Pd Pd S S Pd Pd S S Pd Pd S S Pd Pd S S Pd Pd S S Pd Pd S S Pd Pd S S Pd Pd S S Pd Pd S S Pd Pd S S Pd Pd S S Pd Pd S S Pd Pd S S Pd F Mg Mg F F F F Mg Mg F F F F Mg Mg F F F F Mg Mg F F F F Mg Mg F F F F Mg Mg F F F F Mg Mg F F F F Mg Mg F F F F Mg Mg F F F F Mg Mg F F F F Mg Mg F F F F Mg Mg F F F F Mg Mg F F F F Mg Mg F F F F Mg Mg F F F F Mg Mg F F F F Mg Mg F F F F Mg Mg F F F", "substrate_atoms": 80, "positions_from_the_learned_potential_A": [[1.66, 7.71, 6.9], [1.9, 0.77, 6.84], [1.38, 5.47, 6.88], [0.05, 1.61, 7.92], [3.03, 4.19, 7.9], [5.17, 7.11, 8.54], [4.44, 2.47, 8.63], [3.27, 0.49, 8.74], [6.4, 5.14, 8.71], [2.02, 7.82, 9.09], [1.23, 3.23, 8.97], [3.46, 6.21, 9.92], [6.43, 8.53, 9.97], [5.22, 4.88, 10.7], [4.45, 0.27, 10.73], [4.76, 2.59, 10.95], [1.67, 2.89, 11.24], [1.99, 5.21, 11.46], [1.25, 0.6, 11.47], [0.0, 6.16, 12.25], [3.02, 8.5, 12.28], [5.2, 2.31, 13.23], [4.46, 6.93, 13.24], [3.22, 4.97, 13.4], [0.0, 0.36, 13.4], [1.98, 3.02, 13.57], [1.25, 7.64, 13.57], [3.43, 1.45, 14.52], [0.0, 3.79, 14.56], [5.2, 0.14, 15.35], [4.46, 4.76, 15.35], [4.79, 7.08, 15.57], [1.66, 7.37, 15.86], [1.98, 0.45, 16.07], [1.25, 5.08, 16.08], [0.0, 1.42, 16.87], [3.02, 3.76, 16.9], [5.2, 6.81, 17.85], [4.46, 2.19, 17.86], [3.22, 0.24, 18.02], [0.0, 4.86, 18.02], [1.98, 7.52, 18.19], [1.25, 2.91, 18.19], [3.43, 5.95, 19.14], [0.0, 8.29, 19.18], [5.2, 4.64, 19.97], [4.46, 0.02, 19.97], [4.79, 2.35, 20.19], [1.66, 2.63, 20.47], [1.98, 4.95, 20.69], [1.25, 0.34, 20.69], [0.0, 5.92, 21.48], [3.02, 8.27, 21.52], [5.2, 2.07, 22.47], [4.46, 6.69, 22.47], [3.22, 4.74, 22.64], [0.0, 0.12, 22.64], [1.98, 2.78, 22.8], [1.25, 7.41, 22.81], [3.43, 1.21, 23.76], [0.0, 3.55, 23.79], [5.2, 9.12, 24.56], [4.47, 4.52, 24.58], [4.79, 6.84, 24.79], [1.68, 7.12, 25.09], [1.99, 0.21, 25.33], [1.25, 4.83, 25.31], [6.45, 1.21, 26.04], [3.01, 3.51, 26.12], [5.24, 6.51, 27.06], [4.4, 1.88, 27.0], [3.2, 9.18, 27.3], [0.08, 4.62, 27.28], [2.05, 7.19, 27.41], [1.27, 2.62, 27.43], [3.43, 5.55, 28.2], [0.04, 7.81, 28.41], [5.14, 4.29, 29.14], [4.65, 8.94, 29.14], [5.35, 2.0, 29.03], [4.36, 8.24, 49.16], [1.14, 8.24, 47.76], [4.36, 0.55, 48.02], [6.37, 0.54, 47.97], [2.35, 0.55, 47.97], [4.36, 8.24, 46.62], [1.14, 8.24, 45.86], [4.36, 8.24, 44.65], [1.14, 0.54, 44.57], [3.09, 0.54, 44.62], [5.64, 0.54, 44.62], [1.14, 8.24, 43.33], [4.36, 8.24, 42.64], [1.14, 8.24, 41.37], [4.36, 0.54, 41.37], [6.32, 0.55, 41.38], [2.41, 0.54, 41.37], [4.36, 8.24, 40.1], [1.14, 8.24, 39.41], [4.36, 8.24, 38.14], [1.14, 0.54, 38.14], [3.09, 0.55, 38.14], [5.63, 0.54, 38.14], [1.14, 8.24, 36.87], [4.36, 8.24, 36.18], [1.13, 8.24, 34.88], [4.35, 0.53, 34.92], [6.31, 0.54, 34.86], [2.4, 0.53, 34.92], [4.3, 8.22, 33.62], [1.22, 8.21, 32.88], [4.39, 8.26, 31.66], [1.13, 0.55, 31.64], [3.1, 0.6, 31.59], [5.63, 0.54, 31.9], [1.11, 8.3, 30.32], [4.36, 2.09, 49.16], [1.14, 2.09, 47.76], [4.36, 3.63, 48.02], [6.37, 3.62, 47.97], [2.35, 3.62, 47.97], [4.36, 2.08, 46.62], [1.14, 2.08, 45.86], [4.36, 2.08, 44.65], [1.14, 3.62, 44.57], [3.09, 3.62, 44.62], [5.64, 3.62, 44.62], [1.14, 2.08, 43.33], [4.36, 2.08, 42.64], [1.14, 2.09, 41.37], [4.36, 3.62, 41.37], [6.32, 3.63, 41.38], [2.41, 3.62, 41.37], [4.36, 2.08, 40.1], [1.14, 2.08, 39.41], [4.36, 2.09, 38.14], [1.14, 3.62, 38.14], [3.09, 3.63, 38.14], [5.63, 3.62, 38.14], [1.14, 2.08, 36.87], [4.36, 2.08, 36.18], [1.14, 2.09, 34.89], [4.35, 3.64, 34.92], [6.31, 3.63, 34.88], [2.4, 3.64, 34.93], [4.28, 2.08, 33.7], [1.25, 2.1, 32.93], [4.4, 2.08, 31.8], [1.16, 3.64, 31.58], [3.16, 3.57, 31.53], [5.65, 3.62, 31.93], [0.73, 2.06, 30.45], [4.36, 5.16, 49.16], [1.14, 5.16, 47.76], [4.36, 6.7, 48.02], [6.37, 6.7, 47.97], [2.35, 6.7, 47.97], [4.36, 5.16, 46.62], [1.14, 5.16, 45.86], [4.36, 5.16, 44.65], [1.14, 6.7, 44.57], [3.09, 6.7, 44.62], [5.64, 6.7, 44.62], [1.14, 5.16, 43.33], [4.36, 5.16, 42.64], [1.14, 5.17, 41.37], [4.36, 6.7, 41.37], [6.32, 6.71, 41.38], [2.41, 6.7, 41.37], [4.36, 5.16, 40.1], [1.14, 5.16, 39.41], [4.36, 5.17, 38.14], [1.14, 6.7, 38.14], [3.09, 6.71, 38.14], [5.63, 6.7, 38.14], [1.14, 5.16, 36.87], [4.36, 5.16, 36.18], [1.13, 5.17, 34.88], [4.35, 6.7, 34.91], [6.3, 6.7, 34.87], [2.4, 6.7, 34.93], [4.3, 5.18, 33.62], [1.22, 5.19, 32.9], [4.42, 5.14, 31.66], [1.2, 6.69, 31.53], [3.19, 6.71, 31.48], [5.67, 6.7, 31.58], [1.34, 5.15, 30.35]], "relaxed_positions_A": [[1.66, 7.71, 6.9], [1.9, 0.77, 6.84], [1.38, 5.47, 6.88], [0.05, 1.61, 7.92], [3.03, 4.19, 7.9], [5.17, 7.11, 8.54], [4.44, 2.47, 8.63], [3.27, 0.49, 8.74], [6.4, 5.14, 8.71], [2.02, 7.82, 9.09], [1.23, 3.23, 8.97], [3.46, 6.21, 9.92], [6.43, 8.53, 9.97], [5.22, 4.88, 10.7], [4.45, 0.27, 10.73], [4.76, 2.59, 10.95], [1.67, 2.89, 11.24], [1.99, 5.21, 11.46], [1.25, 0.6, 11.47], [0.0, 6.16, 12.25], [3.02, 8.5, 12.28], [5.2, 2.31, 13.23], [4.46, 6.93, 13.24], [3.22, 4.97, 13.4], [0.0, 0.36, 13.4], [1.98, 3.02, 13.57], [1.25, 7.64, 13.57], [3.43, 1.45, 14.52], [0.0, 3.79, 14.56], [5.2, 0.14, 15.35], [4.46, 4.76, 15.35], [4.79, 7.08, 15.57], [1.66, 7.37, 15.86], [1.98, 0.45, 16.07], [1.25, 5.08, 16.08], [0.0, 1.42, 16.87], [3.02, 3.76, 16.9], [5.2, 6.81, 17.85], [4.46, 2.19, 17.86], [3.22, 0.24, 18.02], [0.0, 4.86, 18.02], [1.98, 7.52, 18.19], [1.25, 2.91, 18.19], [3.43, 5.95, 19.14], [0.0, 8.29, 19.18], [5.2, 4.64, 19.97], [4.46, 0.02, 19.97], [4.79, 2.35, 20.19], [1.66, 2.63, 20.47], [1.98, 4.95, 20.69], [1.25, 0.34, 20.69], [0.0, 5.92, 21.48], [3.02, 8.27, 21.52], [5.2, 2.07, 22.47], [4.46, 6.69, 22.47], [3.22, 4.74, 22.64], [0.0, 0.12, 22.64], [1.98, 2.78, 22.8], [1.25, 7.41, 22.81], [3.43, 1.21, 23.76], [0.0, 3.55, 23.79], [5.2, 9.13, 24.58], [4.48, 4.52, 24.59], [4.78, 6.85, 24.8], [1.69, 7.13, 25.08], [1.99, 0.22, 25.34], [1.25, 4.83, 25.3], [6.45, 1.24, 26.05], [3.01, 3.52, 26.12], [5.25, 6.51, 27.06], [4.4, 1.9, 27.01], [3.22, 9.2, 27.29], [0.1, 4.63, 27.29], [2.06, 7.2, 27.39], [1.3, 2.64, 27.45], [3.44, 5.54, 28.14], [0.05, 7.81, 28.4], [5.13, 4.3, 29.14], [4.68, 8.94, 29.14], [5.37, 2.0, 29.02], [4.35, 8.25, 49.17], [1.13, 8.25, 47.78], [4.35, 0.55, 48.04], [6.36, 0.55, 47.99], [2.34, 0.55, 47.99], [4.35, 8.24, 46.64], [1.13, 8.24, 45.87], [4.35, 8.24, 44.67], [1.13, 0.55, 44.59], [3.08, 0.55, 44.63], [5.63, 0.55, 44.63], [1.13, 8.24, 43.35], [4.35, 8.24, 42.66], [1.13, 8.25, 41.39], [4.35, 0.55, 41.39], [6.31, 0.55, 41.39], [2.4, 0.54, 41.39], [4.35, 8.24, 40.12], [1.13, 8.24, 39.43], [4.35, 8.25, 38.16], [1.13, 0.55, 38.16], [3.08, 0.55, 38.16], [5.62, 0.54, 38.16], [1.13, 8.24, 36.89], [4.35, 8.24, 36.2], [1.13, 8.24, 34.89], [4.34, 0.53, 34.94], [6.3, 0.54, 34.87], [2.39, 0.53, 34.93], [4.3, 8.22, 33.63], [1.21, 8.21, 32.9], [4.37, 8.26, 31.67], [1.12, 0.55, 31.65], [3.1, 0.6, 31.6], [5.61, 0.54, 31.89], [1.1, 8.3, 30.33], [4.35, 2.09, 49.17], [1.13, 2.09, 47.78], [4.35, 3.63, 48.04], [6.36, 3.63, 47.99], [2.34, 3.63, 47.99], [4.35, 2.09, 46.64], [1.13, 2.09, 45.87], [4.35, 2.09, 44.67], [1.13, 3.63, 44.59], [3.08, 3.63, 44.63], [5.63, 3.63, 44.63], [1.13, 2.09, 43.35], [4.35, 2.09, 42.66], [1.13, 2.09, 41.39], [4.35, 3.63, 41.39], [6.31, 3.63, 41.39], [2.4, 3.62, 41.39], [4.35, 2.09, 40.12], [1.13, 2.09, 39.43], [4.35, 2.09, 38.16], [1.13, 3.63, 38.16], [3.08, 3.63, 38.16], [5.62, 3.62, 38.16], [1.13, 2.09, 36.89], [4.35, 2.09, 36.2], [1.14, 2.09, 34.9], [4.34, 3.64, 34.94], [6.3, 3.63, 34.89], [2.39, 3.64, 34.95], [4.27, 2.08, 33.71], [1.24, 2.1, 32.93], [4.38, 2.08, 31.82], [1.15, 3.65, 31.59], [3.14, 3.57, 31.54], [5.64, 3.62, 31.93], [0.71, 2.07, 30.45], [4.35, 5.17, 49.17], [1.13, 5.17, 47.78], [4.35, 6.71, 48.04], [6.36, 6.7, 47.99], [2.34, 6.71, 47.99], [4.35, 5.17, 46.64], [1.13, 5.16, 45.87], [4.35, 5.17, 44.67], [1.13, 6.7, 44.59], [3.08, 6.7, 44.63], [5.63, 6.7, 44.63], [1.13, 5.17, 43.35], [4.35, 5.16, 42.66], [1.13, 5.17, 41.39], [4.35, 6.7, 41.39], [6.31, 6.71, 41.39], [2.4, 6.7, 41.39], [4.35, 5.17, 40.12], [1.13, 5.16, 39.43], [4.35, 5.17, 38.16], [1.13, 6.7, 38.16], [3.08, 6.71, 38.16], [5.62, 6.7, 38.16], [1.13, 5.17, 36.89], [4.35, 5.16, 36.2], [1.12, 5.17, 34.89], [4.34, 6.7, 34.93], [6.29, 6.71, 34.89], [2.39, 6.71, 34.95], [4.29, 5.18, 33.63], [1.2, 5.19, 32.92], [4.4, 5.15, 31.68], [1.19, 6.69, 31.54], [3.17, 6.71, 31.5], [5.65, 6.7, 31.6], [1.32, 5.15, 30.37]], "largest_force_eV_per_A": 0.069}, "notes_on_the_results": {"warnings": ["PdS's bare levels, and so the dipole, are those of its partly filled plane, and may be far from a real surface's. So may the line-up, where the crystals hardly bond."]}, "run_times": ["structure search with the learned potential PET-MAD and D3 (188 atoms): 550 s on 16 vCPUs (AMD EPYC).", "r²SCAN+rVV10 potentials and edges of a bulk crystal in our DFT code, 2 runs (6 to 16 atoms): 3 to 8 s each on 16 vCPUs (AMD EPYC, Intel Xeon).", "HSE06 band edges of a bulk crystal in our DFT code, 2 runs (6 to 16 atoms): 5 to 10 s each on 16 vCPUs (AMD EPYC, Intel Xeon).", "r²SCAN+rVV10 relaxation of a slab in our DFT code, 5 runs (80 to 188 atoms): 89 to 1,035 s each on 16 vCPUs (Intel Xeon).", "r²SCAN+rVV10 single point of a slab in our DFT code, 5 runs (80 to 188 atoms): 43 to 304 s each on 16 vCPUs (Intel Xeon)."]}